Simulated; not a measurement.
{"formula": "Y6Mg5Ge", "space_group": "Cmmm", "property": "orbital make-up of the electronic states", "method": {"name": "r²SCAN, with Löwdin's projections of the states", "program": "our DFT code", "known_error": "In our tests on 61 crystals, our DFT code and VASP agreed within 0.05 eV on a centre and 1 point on a share nine times in ten, but another choice of orbitals often changes a share by 10 to 60% of itself, and typically moves a centre by 0.1 eV, or by 0.3 for an early metal's d and 0.7 for a metal's p."}, "notes": ["Our DFT code projects the states on free atoms' orbitals, made orthogonal by Löwdin's method, and our own script averages over energy, so counts and shares are approximate.", "A shell's centre is the mean energy of the middle 80% of its filled states, over all its element's atoms, and its marks are the means around their 10% and 90% points. Its count includes its share of the bonds, so a formally empty shell has one too.", "Energies are from the Fermi level, and states are counted down to −17 eV. A shell may have gaps between its marks, so its centre is a mean and needn't be a level. Weight in a distant band can pull a mark far out, and the centre too.", "Densities of states are of both spins, and are converged to about 5%, except beside narrow peaks and in dips. Those at the Fermi level are averaged over about 0.1 eV, so beside a steep edge they take in its tail.", "The rest of the states lies in shells that aren't named, such as most elements' outer s, or in no orbital, as between the atoms. Most metals' empty p shells aren't projected on, so their neighbours' counts and shares take in part of that weight.", "The d shell of Y is wide enough to take in part of the neighbours' states, so its weight in the filled states and at the Fermi level can be too high."], "structure": {"cell": {"a": 5.319, "b": 16.011, "c": 7.445}, "sites": [["Y", "4k", 0, 0, 0.2628], ["Y", "8n", 0, 0.341, 0.2569], ["Mg", "2b", 0.5, 0, 0], ["Mg", "4i", 0, 0.169, 0], ["Mg", "4j", 0, 0.1771, 0.5], ["Ge", "2c", 0.5, 0, 0.5]], "relaxed_in": "r²SCAN", "starting_structure": "a guess, made by putting other elements into a known structure and scaling its cell"}, "values": {"filled_shells": {"Y 4d": {"electrons_per_atom": 2.4, "centre_eV": -1.26, "lower_mark_eV": -3.2, "upper_mark_eV": -0.2}, "Ge 4s": {"electrons_per_atom": 1.5, "centre_eV": -8.52, "lower_mark_eV": -8.7, "upper_mark_eV": -6.7}, "Ge 4p": {"electrons_per_atom": 3.3, "centre_eV": -2.33, "lower_mark_eV": -3.8, "upper_mark_eV": -0.9}}, "states_at_the_fermi_level_per_eV_per_atom": 0.87, "mean_states_per_eV_per_atom_in_ranges_from_the_fermi_level": {"−1.5 to 0 eV": 0.76, "−0.3 to 0 eV": 1.02, "0 to 0.3 eV": 0.7, "0 to 1.5 eV": 0.81}, "shares_at_the_fermi_level_percent": {"Y 4d": 78, "Ge 4p": 2, "the rest": 20}, "states_at_the_fermi_level_per_eV_per_atom_of_its_element": {"Y 4d": 1.35, "Ge 4s": 0.009, "Ge 4p": 0.22}}, "ground_state": {"method": "r²SCAN", "program": "our DFT code", "energy_above_hull_meV_per_atom": 61, "magnetic_order": "none"}, "notes_on_the_results": {"notes": ["Within 1.5 eV of the Fermi level the density of states, per eV and atom and averaged over about 0.1 eV, is highest (1.23) at +1.45 eV. Within 1.5 eV of the Fermi level it is lowest (0.47) at +0.40 eV."]}, "run_times": {"this_property": ["Our DFT code, r²SCAN single point with density of states (12 atoms, 245 k-points, 1,521-point k-mesh for the density of states): 65 s on 16 vCPUs (Intel Xeon)."]}}